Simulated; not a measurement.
{"property": "nucleation of a metal on a surface: a small cluster, flat against heaped", "metal": "Mo", "atoms": 4, "substrate": "monolayer WS₂", "series": ["Mo clusters on monolayer WS₂, by the number of atoms", "Clusters of 4 atoms on monolayer WS₂, by the metal", "Clusters of 4 Mo atoms, by the substrate"], "slab": "It's one free-standing layer. Its cell has 48 atoms.", "method": "Plane-wave PAW DFT, with a dipole correction, a 2×2 k-mesh and 0.03 eV of Gaussian smearing, from which the energies are extrapolated to none. r²SCAN+rVV10 (cutoff 450 eV) chose the structures. PBEsol (420 eV) and rev-vdW-DF2 (420 eV) relaxed those again wherever they give a value, with no wider search. Each of these has its own lattice constant. HSE06+D3(BJ) (420 eV) gives single points on r²SCAN+rVV10's structures. In the DFT code each final energy had a search for lower electronic states with collinear spins, which doesn't try every magnetic order. There is no spin–orbit, zero-point or thermal term, and no vibrations were calculated. The free atom is in each method's lowest state, which needn't be the real atom's.", "search": "The learned potentials PET-MAD-S v1.6.0 and PET-OMat-S v1.0.0 (with D3) and a third one relaxed 450 random, grown and altered starts, and any that split or came within 4.3 Å of its periodic image was dropped. r²SCAN+rVV10 at 450 eV on a 1×1 k-mesh shifted off Γ began to relax 17 of their low structures, and went on with 7, of which 4 had the full settings. A potential also chose some of the relaxations' steps, but every structure here ends on DFT's own forces (at most 0.06 eV/Å, or 0.08 in the other relaxed methods). In rev-vdW-DF2 the lone adatom is a lower one, at another site or spin than the one that is printed, from a separate search for its diffusion in the same cell. The clusters had no such search, so that is left out of the agreement on the binding's sign.", "definitions": "A cluster is heaped if an atom sits on top of others, or stands over 1.2 Å above one and clearly further from the slab, so an upright one counts. Any other is called flat, and can be tilted, puckered or even three-dimensional. Either may be a saddle. One under which a bond of the slab has parted counts apart, as reacted. Reactions, alloying and defects weren't searched for. But for their difference, the energies are of the lower of flat and heaped, and a positive binding is a gain.", "known_errors": "This method missed our own marks against measurements. In r²SCAN+rVV10, dimers' binding on metals had a median error of 47% (0.09 eV; always guessing the measured median gives 34%), too strong in 6 of 14, with the right sign in 10 of 11 changes over 0.1 eV. Lone atoms' binding, nearly all on metals, had a median error of 26% (0.53 eV; always guessing the measured median gives 15%), too strong in 21 of 26, with the right sign in 48 of 62 changes over 0.1 eV. Whether the flat cluster of six is the lower gave the observed wetting in 50 of 59 pairs, and wrongly said 'wets' in 9 and 'does not wet' in 0, while guessing that metals alone are wetted gets 50. No nitride, silica or passivated face was among these. A search of twice the effort from another seed, on 25 random pairs of this sort, ended over 0.1 eV lower for 8 of 129 structures and as much higher for 1 (by at most 1.2 eV, or 11% of that one's binding against free atoms). It found 6 forms that the first hadn't, and missed 3. With a denser mesh (and a metal one layer thicker) or a wider sheet, the binding per atom of 12 clusters of four against free atoms moved by at most 0.09 eV (2%). Heaped less flat moved by at most 0.11 eV (10% of its mean size), but for one case whose new search missed the lowest heap, by 2.0 eV.", "note": "Its flat form's atoms differ in height by 0.9 Å, so that form isn't a level layer.", "energies_eV": {"heaped less flat, for the whole cluster (positive if flat is lower)": {"r²SCAN+rVV10": -0.62, "PBEsol": -0.71, "rev-vdW-DF2": -0.56, "HSE06+D3(BJ)": -0.19}, "binding per atom, against lone adatoms": {"r²SCAN+rVV10": 1.96, "HSE06+D3(BJ)": 1.69}, "binding of the last atom, against a lone adatom": {"r²SCAN+rVV10": 3.34}, "energy per atom over the bulk metal": {"r²SCAN+rVV10": 3.22, "PBEsol": 3.13, "rev-vdW-DF2": 3.07}, "binding per atom, against free atoms": {"r²SCAN+rVV10": 2.77, "PBEsol": 3.98, "rev-vdW-DF2": 3.69, "HSE06+D3(BJ)": 2.74}, "binding against two clusters, of 2 and 2 atoms": {"r²SCAN+rVV10": 3.45, "PBEsol": 4.1, "rev-vdW-DF2": 3.35, "HSE06+D3(BJ)": 2.81}}, "agreement_on_the_sign": {"heaped less flat, for the whole cluster (positive if flat is lower)": "all 4 methods agree", "binding per atom, against lone adatoms": "all 3 methods agree"}, "structures_in_r²SCAN+rVV10": {"surface_cell_ang": [[12.68, 0.0], [6.34, 10.98]], "flat": {"shape": "planar", "raised_atoms": 0, "distances_between_neighbours_ang": [2.2, 2.26, 2.36, 2.57, 2.83], "each_atom's_nearest_in_the_slab_ang": ["S 2.56", "S 2.54", "S 2.35", "S 2.25, S 2.45"], "heights_over_the_clean_slab's_highest_atom_but_H_ang": [2.43, 2.31, 2.19, 1.53], "largest_move_of_a_slab_atom_but_H_ang": 0.17, "bader_charge_e": 1.37, "atoms'_Hirshfeld_moments_muB": [-1.0, 1.0, 1.0, -1.0], "moment_of_the_cell_muB": 0.0, "highest_filled_and_lowest_empty_level_on_the_mesh_from_the_vacuum_eV": [-4.26, -3.77], "binding_within_the_cluster_lifted_off_and_frozen_eV": 7.2, "binding_of_that_frozen_cluster_to_the_slab_eV": 3.24, "distance_to_its_periodic_image_ang": 9.2, "atoms_from_its_middle_ang": ["Mo -1.08 1.39 0.31", "Mo 1.11 0.82 0.20", "Mo -1.22 -0.80 0.07", "Mo 1.19 -1.41 -0.58"], "nearest_slab_atoms_ang": ["S -0.36 -0.84 -2.12", "S 3.04 -0.82 -2.07", "S 1.40 1.86 -2.10", "S -1.76 1.90 -2.10", "S 1.40 -3.57 -2.07", "S -3.35 -0.87 -2.12", "W 1.42 -1.74 -3.69"]}, "heaped": {"shape": "three-dimensional", "raised_atoms": 1, "distances_between_neighbours_ang": [2.08, 2.58, 2.58, 2.6, 2.63, 2.63], "each_atom's_nearest_in_the_slab_ang": ["S 2.27, S 2.38, S 2.57", "S 4.08", "S 2.62, S 2.62", "S 2.27, S 2.38, S 2.57"], "heights_over_the_clean_slab's_highest_atom_but_H_ang": [3.68, 2.15], "largest_move_of_a_slab_atom_but_H_ang": 0.2, "bader_charge_e": 1.62, "atoms'_Hirshfeld_moments_muB": [0.9, 0.0, 0.0, -0.9], "moment_of_the_cell_muB": 0.0, "highest_filled_and_lowest_empty_level_on_the_mesh_from_the_vacuum_eV": [-4.07, -3.57], "binding_within_the_cluster_lifted_off_and_frozen_eV": 6.69, "binding_of_that_frozen_cluster_to_the_slab_eV": 4.38, "distance_to_its_periodic_image_ang": 10.1, "atoms_from_its_middle_ang": ["Mo 0.03 -1.48 -0.70", "Mo 0.01 0.00 1.47", "Mo 1.23 0.71 -0.06", "Mo -1.27 0.77 -0.70"], "nearest_slab_atoms_ang": ["S -1.62 -0.94 -2.16", "S 1.83 -0.82 -2.11", "S 0.21 1.99 -2.11", "S -3.05 1.90 -2.16", "S 0.12 -3.60 -2.16", "W 0.13 -1.72 -3.76", "W -1.43 0.97 -3.76", "S 3.29 1.90 -2.23"]}}, "states_in_HSE06+D3(BJ)": {"flat": {"moment_of_the_cell_muB": 0.0, "highest_filled_and_lowest_empty_level_on_the_mesh_from_the_vacuum_eV": [-4.33, -3.45]}, "heaped": {"moment_of_the_cell_muB": 0.0, "highest_filled_and_lowest_empty_level_on_the_mesh_from_the_vacuum_eV": [-4.16, -3.3]}, "clean slab": {"band_edges_from_the_vacuum_on_a_3x3_mesh_through_Gamma_eV": [-6.12, -3.79]}, "D3's_part_of_heaped_less_flat_which_can_jump_with_coordination_eV": 0.43}, "lone_adatom": {"binding_against_the_free_atom_eV": {"r²SCAN+rVV10": 0.81, "HSE06+D3(BJ)": 1.05}, "in_r²SCAN+rVV10": {"each_atom's_nearest_in_the_slab_ang": ["S 2.65, S 2.65, S 2.65"], "heights_over_the_clean_slab's_highest_atom_but_H_ang": [1.92], "largest_move_of_a_slab_atom_but_H_ang": 0.04, "bader_charge_e": 0.49, "atoms'_Hirshfeld_moments_muB": [4.8], "moment_of_the_cell_muB": 6.0, "highest_filled_and_lowest_empty_level_on_the_mesh_from_the_vacuum_eV": [-4.34, -3.68]}}, "free_atom's_unpaired_electrons": {"r²SCAN+rVV10": 6.0, "PBEsol": 6.0, "rev-vdW-DF2": 6.0, "HSE06+D3(BJ)": 6.0}, "bulk_metal_cohesive_energy_eV": {"r²SCAN+rVV10": 5.99, "PBEsol": 7.12, "rev-vdW-DF2": 6.76}, "clean_slab_in_r²SCAN+rVV10": {"band_edges_from_the_vacuum_on_a_3x3_mesh_through_Gamma_eV": [-5.95, -3.98]}, "other_runs": "Those of the lone adatom, the clean slab and the other references are in this pair's record of two atoms, and each smaller cluster's in its own.", "run_times": ["relaxations with a learned potential, and not DFT, 5 runs (52 atoms): 2 to 23 s each on one shared H100.", "search for a cluster's structures on the learned potential PET-MAD-S v1.6.0 (52 atoms): 316 s on 8 vCPUs (Intel Xeon).", "search for a cluster's structures on the learned potential PET-OMat-S v1.0.0 (52 atoms): 222 s on 8 vCPUs (Intel Xeon).", "r²SCAN+rVV10 points of a first look at a cluster, in the DFT code, 10 runs (52 atoms): 138 to 1,303 s each on 8 vCPUs (AMD EPYC, Intel Xeon).", "r²SCAN+rVV10 points of a first look at a cluster (first steps chosen on PET-MAD-S v1.6.0, corrected to them), in the DFT code, 4 runs (52 atoms): 759 to 1,086 s each on 8 vCPUs (Intel Xeon).", "r²SCAN+rVV10 points of a first look at a cluster (first steps chosen on PET-OMat-S v1.0.0, corrected to them), in the DFT code, 3 runs (52 atoms): 175 to 1,375 s each on 8 vCPUs (AMD EPYC, Intel Xeon).", "r²SCAN+rVV10 points that relax a cluster (first steps chosen on PET-OMat-S v1.0.0, corrected to them), in the DFT code, 2 runs (52 atoms): 133 to 300 s each on 8 vCPUs (AMD EPYC, Intel Xeon).", "r²SCAN+rVV10 points that relax a cluster, in the DFT code, 3 runs (52 atoms): 216 to 272 s each on 8 vCPUs (AMD EPYC).", "r²SCAN+rVV10 points that relax a cluster (first steps chosen on PET-MAD-S v1.6.0, corrected to them), in the DFT code, 2 runs (52 atoms): 114 to 448 s each on 8 vCPUs (AMD EPYC, Intel Xeon).", "r²SCAN+rVV10 points that relax a cluster, with the search for lower states (first steps chosen on PET-OMat-S v1.0.0, corrected to them), in the DFT code (52 atoms): 604 s on 16 vCPUs (Intel Xeon 6975P-C).", "r²SCAN+rVV10 points that relax a cluster, with the search for lower states (first steps chosen on PET-MAD-S v1.6.0, corrected to them), in the DFT code, 2 runs (52 atoms): 351 to 4,856 s each on 16 vCPUs (Intel Xeon).", "r²SCAN+rVV10 points that relax a cluster, with the search for lower states, in the DFT code (52 atoms): 207 s on 16 vCPUs (AMD EPYC).", "PBEsol points that relax a cluster, with the search for lower states (first steps chosen on PET-OMat-S v1.0.0, corrected to them), in the DFT code (52 atoms): 309 s on 16 vCPUs (Intel Xeon).", "rev-vdW-DF2 points that relax a cluster, with the search for lower states (first steps chosen on PET-OMat-S v1.0.0, corrected to them), in the DFT code (52 atoms): 402 s on 16 vCPUs (Intel Xeon).", "HSE06+D3(BJ) single point of a cluster on its slab, with the search for lower states, in the DFT code, 2 runs (52 atoms): 1,550 to 2,299 s each on 32 vCPUs (AMD EPYC 9755, Intel Xeon).", "r²SCAN+rVV10 single points of a cluster lifted off its slab, with the search for lower states, in the DFT code, 2 runs (4 atoms): 213 to 235 s each on 8 vCPUs (AMD EPYC).", "PBEsol points that relax a cluster, with the search for lower states, in the DFT code (52 atoms): 105 s on 16 vCPUs (AMD EPYC).", "rev-vdW-DF2 points that relax a cluster, with the search for lower states, in the DFT code (52 atoms): 923 s on 16 vCPUs (Intel Xeon)."]}